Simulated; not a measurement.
{"formula": "LaRhPtSb2", "space_group": "P4/nmm", "property": "orbital make-up of the electronic states", "method": {"name": "r²SCAN, with Löwdin's projections of the states", "program": "our DFT code", "known_error": "In our tests on 61 crystals, our DFT code and VASP agreed within 0.05 eV on a centre and 1 point on a share nine times in ten, but another choice of orbitals often changes a share by 10 to 60% of itself, and typically moves a centre by 0.1 eV, or by 0.3 for an early metal's d and 0.7 for a metal's p."}, "notes": ["Our DFT code projects the states on free atoms' orbitals, made orthogonal by Löwdin's method, and our own script averages over energy, so counts and shares are approximate.", "A shell's centre is the mean energy of the middle 80% of its filled states, over all its element's atoms, and its marks are the means around their 10% and 90% points. Its count includes its share of the bonds, so a formally empty shell has one too.", "Energies are from the Fermi level, and states are counted down to −12 eV, or −17 for La 5d, Sb 5s and Sb 5p. A shell may have gaps between its marks, so its centre is a mean and needn't be a level. Weight in a distant band can pull a mark far out, and the centre too.", "Densities of states are of both spins, and are converged to about 5%, except beside narrow peaks and in dips. Those at the Fermi level are averaged over about 0.1 eV, so beside a steep edge they take in its tail.", "The rest of the states lies in shells that aren't named, such as most elements' outer s, or in no orbital, as between the atoms. Most metals' empty p shells aren't projected on, so their neighbours' counts and shares take in part of that weight.", "The d shell of La is wide enough to take in part of the neighbours' states, so its weight in the filled states and at the Fermi level can be too high.", "The f shell of La is empty in the free atom, so its count is mixed in from other states, and its weight in the filled states and at the Fermi level depends much on the projection.", "These states are calculated without spin–orbit coupling, which would split Pt 5d and Sb 5p.", "The remaining notes are on the crystal's structure and ground state.", "The magnetic orders were compared without spin–orbit coupling, which is strong on Rh, and can change which is lowest."], "caution": "The crystal's structure or ground state is in some doubt; see the notes after the results.", "values": {"filled_shells": {"La 5d": {"electrons_per_atom": 2.1, "centre_eV": -2.57, "lower_mark_eV": -7.7, "upper_mark_eV": -0.3}, "La 4f": {"electrons_per_atom": 0.2, "centre_eV": -1.8, "lower_mark_eV": -4.9, "upper_mark_eV": -0.2}, "Pt 5d": {"electrons_per_atom": 9.0, "centre_eV": -4.03, "lower_mark_eV": -5.8, "upper_mark_eV": -2.0}, "Rh 4d": {"electrons_per_atom": 8.4, "centre_eV": -2.6, "lower_mark_eV": -4.5, "upper_mark_eV": -1.1}, "Sb 5s": {"electrons_per_atom": 1.6, "centre_eV": -10.11, "lower_mark_eV": -11.9, "upper_mark_eV": -3.8}, "Sb 5p": {"electrons_per_atom": 3.3, "centre_eV": -4.03, "lower_mark_eV": -6.6, "upper_mark_eV": -0.9}}, "states_at_the_fermi_level_per_eV_per_atom": 0.41, "mean_states_per_eV_per_atom_in_ranges_from_the_fermi_level": {"−1.5 to 0 eV": 0.53, "−0.3 to 0 eV": 0.55, "0 to 0.3 eV": 0.38, "0 to 1.5 eV": 0.43}, "shares_at_the_fermi_level_percent": {"Rh 4d": 27, "Sb 5p": 26, "La 5d": 22, "Pt 5d": 9, "Sb 5s": 4, "La 4f": 4, "the rest": 7}, "states_at_the_fermi_level_per_eV_per_atom_of_its_element": {"La 5d": 0.45, "La 4f": 0.083, "Pt 5d": 0.19, "Rh 4d": 0.54, "Sb 5s": 0.046, "Sb 5p": 0.26}}, "structure": {"origin_choice": 2, "cell": {"a": 4.573, "c": 10.756}, "sites": [["La", "2c", 0.25, 0.25, 0.2369], ["Pt", "2c", 0.25, 0.25, 0.6307], ["Rh", "2a", 0.75, 0.25, 0], ["Sb", "2b", 0.75, 0.25, 0.5], ["Sb", "2c", 0.25, 0.25, 0.874]], "relaxed_in": "r²SCAN", "starting_structure": "a guess, made by putting other elements into a known structure and scaling its cell"}, "ground_state": {"method": "r²SCAN", "program": "our DFT code", "energy_above_hull_meV_per_atom": 64, "magnetic_order": "antiferromagnetic", "kind_of_order_is_decided_in_this_method": false}, "notes_on_the_results": {"notes": ["Within 1.5 eV of the Fermi level the density of states, per eV and atom and averaged over about 0.1 eV, is highest (0.71) at the upper end of that range. Within 1.5 eV of the Fermi level it is lowest (0.32) at +0.85 eV.", "The remaining notes are on the crystal's structure and ground state.", "The magnetic order is undecided, since the lowest states are too close to rank with confidence. DFT often gives a metal weak moments that the real one lacks, so this one's may not be real."]}, "run_times": {"this_property": ["Our DFT code, r²SCAN single point with density of states (20 atoms, 192 k-points, 588-point k-mesh for the density of states, spin-polarised): 81 s on 16 vCPUs (AMD EPYC)."]}}